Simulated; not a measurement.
{"material": "amorphous Si₈₉Y₁₁ oxide", "family": "silicate, aluminate and oxynitride glasses", "design": {"Al": 0, "Mg": 0, "Sr": 0, "La": 0, "Y": 11, "Sc": 0, "Ta": 0, "Ti": 0, "nitrogen": 0}, "nominal_atomic_percent": {"Si": 30.22, "Y": 3.73, "O": 66.04}, "method": "One small cell of this glass, which a learned potential quenched from the melt. r²SCAN in the DFT code relaxed the atoms without spin, in a cell whose volume the potential had set, and HSE06 was run on the result. A gap lies between a cell's highest filled and lowest empty levels at Γ, so tail and defect states count. The formation energy is from the elements' crystals and O₂ and N₂ molecules, with no correction. The quench is many orders of magnitude faster than any real melt's, and the glass has no hydrogen or pores, so a deposited film may be denser or lighter. This composition may crystallise or unmix when it is really melted.", "check_against_measurements": "None of these values has been checked against measurements.", "atoms_in_the_cell": {"O": 54, "Si": 24, "Y": 4}, "shows_crystalline_order": false, "formation_energy_ev_per_atom": -3.023, "r2scan_gap_ev": 4.385, "hse06_gap_ev": 5.525, "relaxation": {"converged": true, "steps": 22, "energy_change_ev": -0.276, "largest_force_left_ev_per_angstrom": 0.042}, "structure_from_the_learned_potential": {"cubic_cell_side_angstrom": 10.74, "positions_angstrom": {"O": [[5.999, 8.681, 3.717], [5.068, 0.51, 3.737], [5.886, 9.376, 9.806], [4.035, 5.168, 9.983], [3.95, 9.25, 4.991], [10.168, 7.504, 1.41], [8.651, 5.378, 1.024], [8.165, 2.66, 3.974], [8.028, 1.261, 0.984], [4.248, 9.308, 7.649], [10.094, 0.813, 4.164], [7.454, 7.331, 5.357], [3.134, 3.041, 8.891], [1.256, 5.044, 5.875], [5.27, 5.773, 1.384], [1.977, 5.456, 8.391], [6.05, 3.525, 0.313], [4.083, 0.825, 6.15], [1.593, 1.057, 8.695], [1.944, 9.926, 6.495], [3.245, 6.313, 6.208], [8.074, 7.132, 2.919], [1.562, 4.289, 10.668], [8.12, 5.727, 7.434], [10.327, 0.897, 10.292], [7.647, 7.926, 0.56], [8.384, 10.037, 9.94], [2.922, 4.687, 2.529], [3.937, 9.487, 2.192], [4.421, 6.19, 3.831], [7.778, 2.516, 6.579], [9.56, 5.633, 5.244], [5.675, 6.528, 7.451], [7.085, 4.746, 5.21], [8.401, 9.544, 4.127], [3.076, 7.16, 1.622], [3.162, 2.424, 4.238], [7.65, 7.859, 8.687], [9.824, 1.226, 7.709], [6.592, 5.692, 9.754], [9.732, 10.06, 1.48], [0.21, 9.087, 3.48], [10.065, 3.705, 7.014], [4.081, 0.541, 9.287], [1.482, 9.161, 1.195], [3.447, 8.891, 10.297], [8.549, 3.105, 9.11], [5.614, 2.728, 5.023], [0.964, 7.512, 7.047], [2.581, 1.656, 0.421], [10.181, 2.634, 2.105], [10.231, 9.463, 5.922], [0.165, 9.673, 8.431], [10.715, 3.333, 4.467]], "Si": [[3.52, 10.085, 6.394], [3.004, 8.678, 1.106], [7.187, 3.112, 5.2], [8.076, 5.869, 5.839], [9.047, 0.24, 0.352], [4.419, 9.714, 9.276], [7.384, 8.793, 9.958], [4.443, 1.621, 4.756], [1.857, 6.173, 6.98], [5.475, 4.959, 10.705], [6.958, 6.418, 8.374], [9.95, 9.962, 4.423], [8.636, 6.909, 1.394], [9.008, 2.643, 7.679], [7.556, 8.211, 3.949], [0.628, 9.105, 6.989], [4.726, 9.703, 3.558], [0.083, 0.536, 8.79], [0.047, 8.924, 1.86], [10.521, 4.388, 5.656], [2.643, 4.479, 9.514], [2.852, 1.583, 9.588], [9.732, 2.302, 3.611], [3.941, 5.961, 2.277]], "Y": [[1.582, 3.076, 1.617], [5.052, 7.3, 5.651], [8.2, 3.345, 0.439], [3.211, 4.52, 4.712]]}}, "structure_relaxed_by_dft": {"cubic_cell_side_angstrom": 10.74, "positions_angstrom": {"O": [[5.918, 8.742, 3.76], [4.779, 0.541, 3.683], [5.907, 9.198, 9.69], [3.889, 5.305, 9.863], [3.842, 9.265, 5.014], [10.172, 7.501, 1.402], [8.614, 5.37, 1.043], [8.38, 2.655, 3.963], [8.145, 1.417, 0.984], [4.1, 9.321, 7.655], [10.097, 0.69, 4.423], [7.241, 7.127, 5.21], [3.289, 3.002, 8.848], [1.038, 5.387, 5.729], [5.167, 5.881, 1.264], [1.937, 5.242, 8.179], [5.783, 3.598, 0.15], [3.945, 0.839, 6.178], [1.857, 0.866, 8.845], [1.811, 9.967, 6.451], [3.19, 6.318, 6.153], [8.016, 7.194, 2.839], [1.492, 4.14, 10.447], [7.896, 5.655, 7.342], [10.452, 0.858, 10.387], [7.702, 7.923, 0.477], [8.349, 10.145, 9.965], [2.838, 4.717, 2.341], [3.861, 9.389, 2.208], [4.205, 6.324, 3.694], [8.234, 2.592, 6.568], [9.305, 5.383, 5.159], [5.617, 6.871, 7.481], [6.873, 4.48, 5.203], [8.325, 9.462, 4.257], [2.89, 7.162, 1.429], [3.685, 2.837, 4.511], [7.826, 7.854, 8.638], [10.207, 1.413, 7.811], [6.521, 5.763, 9.681], [9.614, 10.06, 1.552], [0.117, 9.018, 3.516], [10.27, 3.962, 7.258], [4.392, 0.585, 9.269], [1.402, 9.282, 1.218], [3.409, 9.048, 10.296], [8.631, 3.104, 9.169], [6.115, 1.994, 5.268], [1.039, 7.573, 7.267], [2.882, 1.644, 0.432], [10.559, 2.367, 2.347], [10.135, 9.249, 6.012], [0.155, 9.718, 8.502], [0.109, 3.228, 4.741]], "Si": [[3.392, 10.105, 6.413], [2.901, 8.727, 1.058], [7.408, 2.913, 5.24], [7.837, 5.672, 5.744], [9.081, 0.315, 0.38], [4.466, 9.72, 9.253], [7.471, 8.809, 9.896], [4.608, 1.617, 4.903], [1.813, 6.214, 6.957], [5.329, 5.076, 10.573], [6.919, 6.535, 8.321], [9.889, 9.839, 4.53], [8.639, 6.907, 1.345], [9.291, 2.758, 7.801], [7.455, 8.172, 3.922], [0.579, 9.111, 7.084], [4.599, 9.709, 3.57], [0.285, 0.557, 8.912], [10.712, 8.942, 1.884], [10.466, 4.425, 5.754], [2.632, 4.404, 9.375], [3.127, 1.563, 9.602], [9.944, 2.184, 3.787], [3.817, 6.029, 2.123]], "Y": [[1.655, 3.007, 1.413], [4.938, 7.356, 5.612], [7.9, 3.436, 0.359], [2.876, 4.73, 4.522]]}}, "run_times": ["a learned potential's quench at 7 K/ps in LAMMPS, 4 melts to a run, 4 runs (398 to 400 atoms): 2,809 to 2,851 s each on 4 vCPUs (AMD EPYC).", "a learned potential's quench of 6 small cells in LAMMPS (80 atoms): 193 s on 4 vCPUs (AMD EPYC).", "r²SCAN relaxation, 6 runs (80 to 82 atoms): 25 to 94 s each on 16 vCPUs (AMD EPYC, Intel Xeon).", "r²SCAN single point, 6 runs (80 to 82 atoms): 5 to 9 s each on 16 vCPUs (AMD EPYC).", "HSE06 single point, 6 runs (80 to 82 atoms): 9 to 33 s each on 16 vCPUs (AMD EPYC, Intel Xeon)."]}